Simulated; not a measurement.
{"series": "The (111) films of TiSi2 (C54) with both faces ending in Si that, as cut, lies 0.28 Å above the next layer, of Si, with Cl on the upper face", "what_changes": "the thickness", "about": "These values are gathered from the members' own records, and the series may have further members that aren't given here. A pair of members is compared in the methods that have both. The methods disagree on it if two put it in opposite orders, each by more than any stated margin, and it's otherwise too close to tell if one is within that margin. Signs are counted likewise. A percentage is null where the mean size is within the margin. Agreement between methods doesn't show that they're right.", "quantities": [{"quantity": "the ballistic conductance per area along [1-10], in 1/(fΩ m²)", "methods_and_checks": ["Plane-wave DFT in VASP, for perfect, free-standing cuts through the crystal, relaxed in r²SCAN, and scaled to each other method's lattice. The cover has one atom in each repeat of the bare film, or 4.4 per nm². It's perfectly ordered, so it changes the bands but scatters nothing. Its atoms lie 4.8 Å apart, in rows that are 4.7 Å apart and run at 0° to [1-10] and 76° to [10-1]. Sizes are nominal. The ballistic conductance counts the open channels at 300 K, and isn't a resistivity. It hasn't been checked against measurements."], "members": [{"member": "0.87 nm, of Ti4ClSi10", "note": "Of the bare film. An atom moved by 0.7 Å from the ideal cut, so this has partly rebuilt itself, and may no longer have the named faces or the crystal's packing.", "r²SCAN": 0.384, "PBEsol": 0.406, "RPBE": 0.384}, {"member": "1.24 nm, of Ti6ClSi14", "note": "Of the bare film. An atom moved by 0.7 Å from the ideal cut, so this has partly rebuilt itself, and may no longer have the named faces or the crystal's packing.", "r²SCAN": 0.42, "PBEsol": 0.418, "RPBE": 0.418}], "agreement": {"margin": 0.02, "all methods": {"on_each_member's_sign": {"agree": 2, "disagree": 0}, "on_each_pair's_order": {"agree": 0, "disagree": 0, "too_close_to_tell": 1}}, "PBEsol against r²SCAN": {"on_each_member's_sign": {"agree": 2, "disagree": 0}, "on_each_pair's_order": {"agree": 0, "disagree": 0, "too_close_to_tell": 1}, "mean_difference": 0.01, "mean_absolute_difference_as_percent_of_the_mean_size": 3.0, "mean_absolute_difference_in_changes_between_members_as_percent_of_their_mean_size": 66.7}, "RPBE against r²SCAN": {"on_each_member's_sign": {"agree": 2, "disagree": 0}, "on_each_pair's_order": {"agree": 1, "disagree": 0}, "mean_difference": -0.001, "mean_absolute_difference_as_percent_of_the_mean_size": 0.2, "mean_absolute_difference_in_changes_between_members_as_percent_of_their_mean_size": 5.6}}}, {"quantity": "the ballistic conductance per area along [10-1], in 1/(fΩ m²)", "methods_and_checks": ["Plane-wave DFT in VASP, for perfect, free-standing cuts through the crystal, relaxed in r²SCAN, and scaled to each other method's lattice. The cover has one atom in each repeat of the bare film, or 4.4 per nm². It's perfectly ordered, so it changes the bands but scatters nothing. Its atoms lie 4.8 Å apart, in rows that are 4.7 Å apart and run at 0° to [1-10] and 76° to [10-1]. Sizes are nominal. The ballistic conductance counts the open channels at 300 K, and isn't a resistivity. It hasn't been checked against measurements."], "members": [{"member": "0.87 nm, of Ti4ClSi10", "note": "Of the bare film. An atom moved by 0.7 Å from the ideal cut, so this has partly rebuilt itself, and may no longer have the named faces or the crystal's packing.", "r²SCAN": 0.376, "PBEsol": 0.364, "RPBE": 0.373}, {"member": "1.24 nm, of Ti6ClSi14", "note": "Of the bare film. An atom moved by 0.7 Å from the ideal cut, so this has partly rebuilt itself, and may no longer have the named faces or the crystal's packing.", "r²SCAN": 0.368, "PBEsol": 0.364, "RPBE": 0.37}], "agreement": {"margin": 0.02, "all methods": {"on_each_member's_sign": {"agree": 2, "disagree": 0}, "on_each_pair's_order": {"agree": 0, "disagree": 0, "too_close_to_tell": 1}}, "PBEsol against r²SCAN": {"on_each_member's_sign": {"agree": 2, "disagree": 0}, "on_each_pair's_order": {"agree": 0, "disagree": 0, "too_close_to_tell": 1}, "mean_difference": -0.008, "mean_absolute_difference_as_percent_of_the_mean_size": 2.2, "mean_absolute_difference_in_changes_between_members_as_percent_of_their_mean_size": null}, "RPBE against r²SCAN": {"on_each_member's_sign": {"agree": 2, "disagree": 0}, "on_each_pair's_order": {"agree": 0, "disagree": 0, "too_close_to_tell": 1}, "mean_difference": -0.0005, "mean_absolute_difference_as_percent_of_the_mean_size": 0.7, "mean_absolute_difference_in_changes_between_members_as_percent_of_their_mean_size": null}}}, {"quantity": "the adsorption energy over half a molecule, in eV", "methods_and_checks": ["Plane-wave DFT in VASP, for perfect, free-standing cuts through the crystal, relaxed in r²SCAN, and scaled to each other method's lattice. The cover has one atom in each repeat of the bare film, or 4.4 per nm². It's perfectly ordered, so it changes the bands but scatters nothing. Its atoms lie 4.8 Å apart, in rows that are 4.7 Å apart and run at 0° to [1-10] and 76° to [10-1]. Sizes are nominal. The ballistic conductance counts the open channels at 300 K, and isn't a resistivity. It hasn't been checked against measurements."], "members": [{"member": "0.87 nm, of Ti4ClSi10", "note": "Of the bare film. An atom moved by 0.7 Å from the ideal cut, so this has partly rebuilt itself, and may no longer have the named faces or the crystal's packing.", "r²SCAN": -2.0, "PBEsol": -1.96, "RPBE": -1.71}, {"member": "1.24 nm, of Ti6ClSi14", "note": "Of the bare film. An atom moved by 0.7 Å from the ideal cut, so this has partly rebuilt itself, and may no longer have the named faces or the crystal's packing.", "r²SCAN": -2.0, "PBEsol": -1.96, "RPBE": -1.7}], "agreement": {"margin": 0.03, "all methods": {"on_each_member's_sign": {"agree": 2, "disagree": 0}, "on_each_pair's_order": {"agree": 0, "disagree": 0, "too_close_to_tell": 1}}, "PBEsol against r²SCAN": {"on_each_member's_sign": {"agree": 2, "disagree": 0}, "on_each_pair's_order": {"agree": 0, "disagree": 0, "too_close_to_tell": 1}, "mean_difference": 0.04, "mean_absolute_difference_as_percent_of_the_mean_size": 2.0, "mean_absolute_difference_in_changes_between_members_as_percent_of_their_mean_size": null}, "RPBE against r²SCAN": {"on_each_member's_sign": {"agree": 2, "disagree": 0}, "on_each_pair's_order": {"agree": 0, "disagree": 0, "too_close_to_tell": 1}, "mean_difference": 0.295, "mean_absolute_difference_as_percent_of_the_mean_size": 14.8, "mean_absolute_difference_in_changes_between_members_as_percent_of_their_mean_size": null}}}]}